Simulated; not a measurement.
{"series": "Selective deposition: Ru(tmm)(CO)₃ [tricarbonyl(trimethylenemethane)ruthenium] on a layer of each inhibitor on amorphous InGaZnO₄ with 6.9 OH per nm²", "what_changes": "the inhibitor", "about": "These values are gathered from the members' own records, and the series may have further members that aren't given here. A pair of members is compared in the methods that have both. The methods disagree on it if two put it in opposite orders, each by more than any stated margin, and it's otherwise too close to tell if one is within that margin. Signs are counted likewise. A percentage is null where the mean size is within the margin. Agreement between methods doesn't show that they're right.", "quantities": [{"quantity": "the whole precursor's adsorption energy on the full layer, in eV", "methods_and_checks": ["Plane-wave PAW DFT on slabs in the DFT code. Learned potentials proposed the structures, r²SCAN+rVV10 converged them, and any other method is a single point on those. Energies have no zero-point terms. Each member has the fastest of its searched reactions, by transition-state theory at 250 °C and 10 Pa, so the sort can change along the series. A product can fall back until its by-product leaves, or until a further step uses it up, which is assumed to take a second. An H atom that splits off an arriving molecule on a metal is assumed not to return. The layer is one packing in a small periodic cell, on an ideal slab, and a missing molecule repeats in every cell. A real layer has a range of gaps, and boundaries and dirt, and can spread aside to make room. A co-reactant can also change it, as by hydrolysing a silane's remaining ligands. So these numbers don't say whether a real film grows. No barrier in a layer has been checked against a measurement. Forty cases on layers were searched again, from another seed and with twice the effort. In r²SCAN+rVV10, 76 bound states moved by 0.06 eV on average (5% of the binding), and three were lower by 0.2 to 0.9 eV. 126 reactions' tops moved by 0.15 eV (13% of their mean distance from the gas's level): 12 were lower by 0.2 to 1.3 eV, and 14 higher by 0.2 to 1.0. So the fastest rate at 250 °C moved over a hundredfold on 17 of 75 faces. Both searches share their potentials and their rules for sites, and can miss the same path. These are calculated steps on ideal slabs, and no forecast of whether or where a film grows, even where the methods agree. A rule that we built on such steps called 22 of 50 published cases of selective deposition rightly (44%), where always saying “no selectivity” gets 25."], "members": [{"member": "BuSH [butanethiol]", "r²SCAN+rVV10": -0.54, "rev-vdW-DF2": -0.48, "optB88-vdW": -0.74, "HSE06-D3(BJ)": -0.53}, {"member": "SiMe₃(NMe₂) [(dimethylamino)trimethylsilane]", "r²SCAN+rVV10": -0.41, "rev-vdW-DF2": -0.37, "optB88-vdW": -0.56, "HSE06-D3(BJ)": -0.46}, {"member": "aniline", "r²SCAN+rVV10": -0.58, "rev-vdW-DF2": -0.45, "optB88-vdW": -0.73, "HSE06-D3(BJ)": -0.56}], "agreement": {"margin": 0.1, "all methods": {"on_each_member's_sign": {"agree": 3, "disagree": 0}, "on_each_pair's_order": {"agree": 0, "disagree": 0, "too_close_to_tell": 3}}, "rev-vdW-DF2 against r²SCAN+rVV10": {"on_each_member's_sign": {"agree": 3, "disagree": 0}, "on_each_pair's_order": {"agree": 1, "disagree": 0, "too_close_to_tell": 2}, "mean_difference": 0.0767, "mean_absolute_difference_as_percent_of_the_mean_size": 15.0, "mean_absolute_difference_in_changes_between_members_as_percent_of_their_mean_size": 52.9}, "optB88-vdW against r²SCAN+rVV10": {"on_each_member's_sign": {"agree": 3, "disagree": 0}, "on_each_pair's_order": {"agree": 2, "disagree": 0, "too_close_to_tell": 1}, "mean_difference": -0.167, "mean_absolute_difference_as_percent_of_the_mean_size": 32.7, "mean_absolute_difference_in_changes_between_members_as_percent_of_their_mean_size": 29.4}, "HSE06-D3(BJ) against r²SCAN+rVV10": {"on_each_member's_sign": {"agree": 3, "disagree": 0}, "on_each_pair's_order": {"agree": 0, "disagree": 0, "too_close_to_tell": 3}, "mean_difference": -0.00667, "mean_absolute_difference_as_percent_of_the_mean_size": 5.2, "mean_absolute_difference_in_changes_between_members_as_percent_of_their_mean_size": 41.2}}}, {"quantity": "the energy of the fastest reaction's top on the full layer, from the reactants, in eV", "methods_and_checks": ["Plane-wave PAW DFT on slabs in the DFT code. Learned potentials proposed the structures, r²SCAN+rVV10 converged them, and any other method is a single point on those. Energies have no zero-point terms. Each member has the fastest of its searched reactions, by transition-state theory at 250 °C and 10 Pa, so the sort can change along the series. A product can fall back until its by-product leaves, or until a further step uses it up, which is assumed to take a second. An H atom that splits off an arriving molecule on a metal is assumed not to return. The layer is one packing in a small periodic cell, on an ideal slab, and a missing molecule repeats in every cell. A real layer has a range of gaps, and boundaries and dirt, and can spread aside to make room. A co-reactant can also change it, as by hydrolysing a silane's remaining ligands. So these numbers don't say whether a real film grows. No barrier in a layer has been checked against a measurement. Forty cases on layers were searched again, from another seed and with twice the effort. In r²SCAN+rVV10, 76 bound states moved by 0.06 eV on average (5% of the binding), and three were lower by 0.2 to 0.9 eV. 126 reactions' tops moved by 0.15 eV (13% of their mean distance from the gas's level): 12 were lower by 0.2 to 1.3 eV, and 14 higher by 0.2 to 1.0. So the fastest rate at 250 °C moved over a hundredfold on 17 of 75 faces. Both searches share their potentials and their rules for sites, and can miss the same path. These are calculated steps on ideal slabs, and no forecast of whether or where a film grows, even where the methods agree. A rule that we built on such steps called 22 of 50 published cases of selective deposition rightly (44%), where always saying “no selectivity” gets 25."], "members": [{"member": "BuSH [butanethiol]", "note": "[C₄H₉S]* + Ru(tmm)(CO)₃ → [C₄H₉S]Ru(tmm)(CO)₂* + CO, where the inhibitor's group is in square brackets. Its top is a constrained structure, and no saddle.", "r²SCAN+rVV10": 2.38, "rev-vdW-DF2": 2.53, "optB88-vdW": 2.11, "HSE06-D3(BJ)": 2.67}, {"member": "SiMe₃(NMe₂) [(dimethylamino)trimethylsilane]", "note": "O–H* + Ru(tmm)(CO)₃ → O–Ru(CO)₃(tmm·H)*. Its top is a constrained structure, and no saddle. Somewhere on its path other bonds changed too, or an inhibitor was pushed up.", "rev-vdW-DF2": 2.96, "optB88-vdW": 2.67, "HSE06-D3(BJ)": 3.16}, {"member": "aniline", "note": "O–H* + Ru(tmm)(CO)₃ → O–Ru(CO)₃(tmm·H)*. Its top is a constrained structure, and no saddle. Somewhere on its path other bonds changed too, or an inhibitor was pushed up.", "r²SCAN+rVV10": 2.95, "rev-vdW-DF2": 3.21, "optB88-vdW": 2.84, "HSE06-D3(BJ)": 3.24}]}, {"quantity": "the whole precursor's adsorption energy on the layer with one molecule missing, in eV", "methods_and_checks": ["Plane-wave PAW DFT on slabs in the DFT code. Learned potentials proposed the structures, r²SCAN+rVV10 converged them, and any other method is a single point on those. Energies have no zero-point terms. Each member has the fastest of its searched reactions, by transition-state theory at 250 °C and 10 Pa, so the sort can change along the series. A product can fall back until its by-product leaves, or until a further step uses it up, which is assumed to take a second. An H atom that splits off an arriving molecule on a metal is assumed not to return. The layer is one packing in a small periodic cell, on an ideal slab, and a missing molecule repeats in every cell. A real layer has a range of gaps, and boundaries and dirt, and can spread aside to make room. A co-reactant can also change it, as by hydrolysing a silane's remaining ligands. So these numbers don't say whether a real film grows. No barrier in a layer has been checked against a measurement. Forty cases on layers were searched again, from another seed and with twice the effort. In r²SCAN+rVV10, 76 bound states moved by 0.06 eV on average (5% of the binding), and three were lower by 0.2 to 0.9 eV. 126 reactions' tops moved by 0.15 eV (13% of their mean distance from the gas's level): 12 were lower by 0.2 to 1.3 eV, and 14 higher by 0.2 to 1.0. So the fastest rate at 250 °C moved over a hundredfold on 17 of 75 faces. Both searches share their potentials and their rules for sites, and can miss the same path. These are calculated steps on ideal slabs, and no forecast of whether or where a film grows, even where the methods agree. A rule that we built on such steps called 22 of 50 published cases of selective deposition rightly (44%), where always saying “no selectivity” gets 25."], "members": [{"member": "BuSH [butanethiol]", "r²SCAN+rVV10": -0.49, "rev-vdW-DF2": -0.42, "optB88-vdW": -0.65, "HSE06-D3(BJ)": -0.49}, {"member": "SiMe₃(NMe₂) [(dimethylamino)trimethylsilane]", "r²SCAN+rVV10": -0.61, "rev-vdW-DF2": -0.48, "optB88-vdW": -0.76, "HSE06-D3(BJ)": -0.61}, {"member": "aniline", "r²SCAN+rVV10": -0.69, "rev-vdW-DF2": -0.57, "optB88-vdW": -0.9, "HSE06-D3(BJ)": -0.71}], "agreement": {"margin": 0.1, "all methods": {"on_each_member's_sign": {"agree": 3, "disagree": 0}, "on_each_pair's_order": {"agree": 1, "disagree": 0, "too_close_to_tell": 2}}, "rev-vdW-DF2 against r²SCAN+rVV10": {"on_each_member's_sign": {"agree": 3, "disagree": 0}, "on_each_pair's_order": {"agree": 1, "disagree": 0, "too_close_to_tell": 2}, "mean_difference": 0.107, "mean_absolute_difference_as_percent_of_the_mean_size": 17.9, "mean_absolute_difference_in_changes_between_members_as_percent_of_their_mean_size": 30.0}, "optB88-vdW against r²SCAN+rVV10": {"on_each_member's_sign": {"agree": 3, "disagree": 0}, "on_each_pair's_order": {"agree": 2, "disagree": 0, "too_close_to_tell": 1}, "mean_difference": -0.173, "mean_absolute_difference_as_percent_of_the_mean_size": 29.1, "mean_absolute_difference_in_changes_between_members_as_percent_of_their_mean_size": 30.0}, "HSE06-D3(BJ) against r²SCAN+rVV10": {"on_each_member's_sign": {"agree": 3, "disagree": 0}, "on_each_pair's_order": {"agree": 2, "disagree": 0, "too_close_to_tell": 1}, "mean_difference": -0.00667, "mean_absolute_difference_as_percent_of_the_mean_size": 1.1, "mean_absolute_difference_in_changes_between_members_as_percent_of_their_mean_size": 10.0}}}, {"quantity": "the energy of the fastest reaction's top on the layer with one molecule missing, from the reactants, in eV", "methods_and_checks": ["Plane-wave PAW DFT on slabs in the DFT code. Learned potentials proposed the structures, r²SCAN+rVV10 converged them, and any other method is a single point on those. Energies have no zero-point terms. Each member has the fastest of its searched reactions, by transition-state theory at 250 °C and 10 Pa, so the sort can change along the series. A product can fall back until its by-product leaves, or until a further step uses it up, which is assumed to take a second. An H atom that splits off an arriving molecule on a metal is assumed not to return. The layer is one packing in a small periodic cell, on an ideal slab, and a missing molecule repeats in every cell. A real layer has a range of gaps, and boundaries and dirt, and can spread aside to make room. A co-reactant can also change it, as by hydrolysing a silane's remaining ligands. So these numbers don't say whether a real film grows. No barrier in a layer has been checked against a measurement. Forty cases on layers were searched again, from another seed and with twice the effort. In r²SCAN+rVV10, 76 bound states moved by 0.06 eV on average (5% of the binding), and three were lower by 0.2 to 0.9 eV. 126 reactions' tops moved by 0.15 eV (13% of their mean distance from the gas's level): 12 were lower by 0.2 to 1.3 eV, and 14 higher by 0.2 to 1.0. So the fastest rate at 250 °C moved over a hundredfold on 17 of 75 faces. Both searches share their potentials and their rules for sites, and can miss the same path. These are calculated steps on ideal slabs, and no forecast of whether or where a film grows, even where the methods agree. A rule that we built on such steps called 22 of 50 published cases of selective deposition rightly (44%), where always saying “no selectivity” gets 25."], "members": [{"member": "BuSH [butanethiol]", "note": "[C₄H₉S]* + Ru(tmm)(CO)₃ → [C₄H₉S]Ru(tmm)(CO)₂* + CO, where the inhibitor's group is in square brackets.", "r²SCAN+rVV10": 1.67, "rev-vdW-DF2": 1.92, "optB88-vdW": 1.48, "HSE06-D3(BJ)": 1.84}, {"member": "SiMe₃(NMe₂) [(dimethylamino)trimethylsilane]", "note": "Ru(tmm)(CO)₃ → Ru(tmm)(CO)₂* + CO. Its top is a constrained structure, and no saddle. Somewhere on its path other bonds changed too, or an inhibitor was pushed up.", "r²SCAN+rVV10": 1.82, "rev-vdW-DF2": 2.05, "optB88-vdW": 1.65, "HSE06-D3(BJ)": 1.88}, {"member": "aniline", "note": "O–H* + Ru(tmm)(CO)₃ → O–Ru(CO)₃(tmm·H)*, where the product has changes beyond this equation (1 C–O bond formed with the face's O). Somewhere on its path other bonds changed too, or an inhibitor was pushed up.", "r²SCAN+rVV10": 1.39, "rev-vdW-DF2": 1.49, "optB88-vdW": 1.15, "HSE06-D3(BJ)": 1.6}], "agreement": {"margin": 0.1, "all methods": {"on_each_member's_sign": {"agree": 3, "disagree": 0}, "on_each_pair's_order": {"agree": 2, "disagree": 0, "too_close_to_tell": 1}}, "rev-vdW-DF2 against r²SCAN+rVV10": {"on_each_member's_sign": {"agree": 3, "disagree": 0}, "on_each_pair's_order": {"agree": 3, "disagree": 0}, "mean_difference": 0.193, "mean_absolute_difference_as_percent_of_the_mean_size": 11.9, "mean_absolute_difference_in_changes_between_members_as_percent_of_their_mean_size": 34.9}, "optB88-vdW against r²SCAN+rVV10": {"on_each_member's_sign": {"agree": 3, "disagree": 0}, "on_each_pair's_order": {"agree": 3, "disagree": 0}, "mean_difference": -0.2, "mean_absolute_difference_as_percent_of_the_mean_size": 12.3, "mean_absolute_difference_in_changes_between_members_as_percent_of_their_mean_size": 16.3}, "HSE06-D3(BJ) against r²SCAN+rVV10": {"on_each_member's_sign": {"agree": 3, "disagree": 0}, "on_each_pair's_order": {"agree": 2, "disagree": 0, "too_close_to_tell": 1}, "mean_difference": 0.147, "mean_absolute_difference_as_percent_of_the_mean_size": 9.0, "mean_absolute_difference_in_changes_between_members_as_percent_of_their_mean_size": 34.9}}}]}